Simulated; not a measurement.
{"formula": "Fr2B2S5", "space_group": "Cmcm", "property": "Bader charges", "method": {"name": "r²SCAN+rVV10, with Bader's analysis of the density", "program": "our DFT code", "known_error": "In our tests on over 100 crystals, our DFT code's and VASP's mean charges of an element differed by 0.01 e in the median, and by about 0.3 e at most, in perchlorates, where our DFT code's match a calculation with all the electrons."}, "notes": ["Sites are numbered by element in the order of the structure's list, and are given only where an element's atoms differ by 0.05 e or more.", "A Bader charge is not an oxidation state: in a salt it's usually smaller, and in an alloy it also counts how the atoms share the space.", "Our own script averages the atoms' charges, and gives any maximum of the density on a bond between two like atoms of a non-metal or metalloid to those atoms.", "The values leave out spin–orbit coupling.", "The remaining notes are on the crystal's structure and ground state.", "Nearly all the compounds of Fr from which the hull is built are copies of like elements' compounds, so a missing competing phase is likelier than usual.", "The gap in r²SCAN+rVV10 is typically 20 to 30% too narrow, by our tests."], "structure": {"cell": {"a": 15.764, "b": 7.622, "c": 9.265}, "sites": [["Fr", "8e", 0.1501, 0, 0], ["B", "8g", 0.0927, 0.4123, 0.25], ["S", "4c", 0, 0.2646, 0.25], ["S", "8g", 0.0665, 0.6468, 0.25], ["S", "8g", 0.1982, 0.342, 0.25]], "relaxed_in": "r²SCAN+rVV10", "starting_structure": "a guess, made by putting other elements into another crystal's structure, with its cell estimated from like compounds, by learned potentials and a fit to DFT's volumes"}, "values": {"mean_charges_e": {"Fr": 0.84, "B": 1.76, "S": -1.04}, "charges_of_unlike_sites_e": {"S1": -1.28, "S2": -0.67, "S3": -1.29}, "mean_basin_volumes_Å3": {"Fr": 44.3, "B": 4.9, "S": 35.3}}, "ground_state": {"method": "r²SCAN+rVV10", "program": "our DFT code", "energy_above_hull_meV_per_atom": 30, "magnetic_order": "none"}, "run_times": {"this_property": ["Our DFT code, r²SCAN+rVV10 single point with Bader charges (18 atoms, 80 k-points): 12 s on 16 vCPUs (AMD EPYC)."]}}